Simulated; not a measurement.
{"formula": "Zr3Mn2Rh", "space_group": "P4/mmm", "property": "magnetic ordering temperature, exchange couplings and magnons", "method": {"name": "r²SCAN linear response, with a classical Monte Carlo", "program": "The DFT code and UppASD 6.0.2"}, "notes": ["The spins are turned slightly, with all the electrons free to relax, and the energy is mapped on E = −Σ J e·e over pairs of unit vectors, so a positive J favours parallel spins.", "The model leaves out anisotropy, which can hold a collinear order against a small gain.", "The Curie–Weiss temperature is much rougher than an ordering temperature, and can have the wrong sign where couplings compete.", "A coupling's neighbours are the number of such pairs that an atom of its first site has, on average.", "An element's sites are numbered as they come in the structure.", "The remaining notes are on the crystal's structure and ground state.", "r²SCAN can give a metal moments that are too large, or that the real one lacks, and can choose the wrong order.", "r²SCAN's large moments on Mn made several metals' volumes over 5% too large in our tests."], "caution": "Some of these results are doubtful; see the notes after them.", "values": {"neel_temperature_K": 937, "mean_field_temperature_K": 1410, "curie_weiss_temperature_K": 1410, "model_keeps_the_order": false, "magnon_bandwidth_meV": null, "mean_spins_with_what_they_induce_μB": {"Mn": 2.33}, "chief_couplings": [{"pair": "Mn–Mn", "distance_Å": 3.26, "neighbours": 4, "spins": "parallel", "J_meV": 57.1}, {"pair": "Mn–Mn", "distance_Å": 3.65, "neighbours": 1, "spins": "parallel", "J_meV": 55.0}, {"pair": "Mn–Mn", "distance_Å": 4.61, "neighbours": 4, "spins": "parallel", "J_meV": 4.8}, {"pair": "Mn–Mn", "distance_Å": 4.89, "neighbours": 4, "spins": "parallel", "J_meV": 5.7}, {"pair": "Mn–Mn", "distance_Å": 5.88, "neighbours": 4, "spins": "parallel", "J_meV": -7.5}, {"pair": "Mn–Mn", "distance_Å": 6.51, "neighbours": 4, "spins": "parallel", "J_meV": 13.0}, {"pair": "Mn–Mn", "distance_Å": 6.71, "neighbours": 1, "spins": "opposed", "J_meV": 10.0}]}, "structure": {"cell": {"a": 3.256, "c": 10.367}, "sites": [["Zr", "1a", 0, 0, 0], ["Zr", "2g", 0, 0, 0.3404], ["Mn", "2h", 0.5, 0.5, 0.1762], ["Rh", "1d", 0.5, 0.5, 0.5]], "relaxed_in": "r²SCAN", "starting_structure": "a guess, made by putting other elements into a known structure and scaling its cell"}, "ground_state": {"method": "r²SCAN", "program": "dft", "energy_above_hull_meV_per_atom": 88, "magnetic_order": "antiferromagnetic", "kind_of_order_is_decided_in_this_method": false}, "notes_on_the_results": {"notes": ["In this calculation it is a metal. The moments on Zr1 (0.78 μB) and Zr2 (0.53 μB) count as induced, and not as spins. Induced moments are by Hirshfeld's partitioning.", "All of one atom's couplings add up to: Mn +364 meV. In such a sum each counts as positive where it favours this order. The model fades them out between 12 and 24 Å, and each sum is of the faded ones, though the chief couplings are given whole. In the model, parallel spins lie 0.53 meV per spin below this order, with the structure held.", "Cooled in UppASD, the model ends in a spiral or canted state, 0.62 meV per spin below this order. That gain is 0.3% of the cooled state's energy. In that state the Mn–Mn pairs at 6.71 Å that are opposed in this order have a mean cosine of +0.46, and the Mn–Mn pairs at 9.91 Å that are opposed in this order have a mean cosine of +0.46.", "In a classical Monte Carlo (UppASD) the cooled state orders at 937 K, against 1410 K in mean field. That state isn't the collinear order that was calculated, but is nearly level with it and has no net moment either, so its temperatures are taken for the crystal's. In one direction its order has next to no stiffness, since its layers or chains are hardly coupled or since couplings cancel, and a lone layer or chain of such spins never quite orders. So the Monte Carlo's figure is only an estimate: the temperature at which the order spreads across the finite sample that was simulated, or across one of its layers. Whether and where the real crystal orders would depend on its anisotropy and on quantum fluctuations, which are left out.", "The response is on a k-mesh of 675 points, with a smearing of 0.1 eV.", "A metal's distant couplings converge slowly. In our test on 142 metals of up to 16 atoms, by the force theorem, a k-mesh 1.5 times as fine, with the couplings faded out by 36 Å, changed the mean-field temperature by a median 1%. It changed those stiffnesses and magnon speeds that we would give as values by a median 3%, and one in ten by over 14%, and it reversed the order's stability against small turns in 9 of the metals.", "The remaining notes are on the crystal's structure and ground state.", "The magnetic order is undecided, since the lowest states are too close to rank with confidence."]}, "run_times": {"this_property": ["r²SCAN single point (12 atoms, 64 k-points, spin-polarised, light settings): 24 s on 4 vCPUs (Intel Xeon).", "r²SCAN single point with exchange couplings (12 atoms, 675 k-points, spin-polarised): 15 min on 16 vCPUs (Intel Xeon).", "UppASD, classical Heisenberg Monte Carlo temperature scan with the model's ground state (4 spins and 2,152 couplings per cell, supercells of some thousands of spins): 20 min on 4 vCPUs (AMD EPYC).", "Together these used 5.3 vCPU-hours."]}}